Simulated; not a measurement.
{"material": "amorphous Ge₂₇Sb₁₁As₉Se₅₃", "family": "chalcogenide glasses", "design": {"Ge": 27, "As": 9, "Sb": 11, "Si": 0, "Ga": 0, "chalcogens": {"Se": 100}}, "nominal_atomic_percent": {"Ge": 27, "Sb": 11, "As": 9, "Se": 53.0}, "method": "One small cell of this glass, which a learned potential quenched from the melt. r²SCAN-D3 in the DFT code relaxed the atoms without spin, in a cell whose volume the potential had set, and HSE06 was run on the result. A gap lies between a cell's highest filled and lowest empty levels at Γ. The gap without tail states leaves about four orbitals per hundred atoms out of each band. The formation energy is from the elements' crystals, with no correction. The quench is many orders of magnitude faster than any real melt's, and the glass has no hydrogen or pores, so a deposited film may be denser or lighter. This composition may crystallise or unmix when it is really melted. In tests r²SCAN-D3 lowered the potential's resting cells by 20 to 75 meV/atom, so the potential's structures are approximate.", "check_against_measurements": "None of these values has been checked against measurements.", "atoms_in_the_cell": {"As": 7, "Ge": 22, "Sb": 9, "Se": 43}, "shows_crystalline_order": false, "formation_energy_ev_per_atom": -0.137, "r2scan_gap_ev": 0.876, "r2scan_gap_without_tail_states_ev": 1.518, "hse06_gap_ev": 1.223, "hse06_gap_without_tail_states_ev": 1.959, "relaxation": {"converged": true, "steps": 24, "energy_change_ev": -5.389, "largest_force_left_ev_per_angstrom": 0.047}, "structure_from_the_learned_potential": {"cubic_cell_side_angstrom": 13.334, "positions_angstrom": {"As": [[6.687, 8.138, 12.785], [8.92, 0.972, 9.773], [3.451, 4.092, 3.619], [7.409, 2.889, 10.336], [3.698, 3.627, 1.206], [11.08, 1.666, 10.747], [5.06, 6.285, 12.491]], "Ge": [[5.847, 12.573, 4.608], [0.319, 5.776, 9.132], [6.043, 8.748, 9.507], [10.839, 8.959, 0.523], [1.829, 0.668, 1.446], [9.105, 12.716, 4.947], [11.574, 5.546, 1.617], [7.591, 4.59, 6.954], [0.672, 1.718, 3.341], [4.313, 7.599, 2.485], [7.968, 10.521, 6.776], [13.174, 6.846, 12.112], [0.749, 0.178, 11.348], [9.998, 2.282, 12.886], [2.434, 9.156, 9.532], [4.675, 4.106, 7.839], [0.174, 7.646, 7.287], [4.8, 10.281, 4.719], [1.75, 3.624, 9.096], [3.159, 1.173, 6.329], [11.595, 1.275, 2.996], [2.781, 8.926, 5.454]], "Sb": [[9.833, 7.503, 4.308], [9.842, 8.721, 10.268], [3.594, 13.177, 9.513], [4.502, 1.066, 1.415], [7.551, 12.957, 11.644], [0.439, 11.433, 7.336], [10.929, 4.948, 6.592], [6.169, 4.644, 1.004], [11.718, 12.419, 1.312]], "Se": [[0.457, 9.689, 5.349], [8.863, 4.908, 4.892], [6.283, 6.372, 2.938], [4.77, 9.912, 2.364], [10.156, 10.802, 5.886], [9.465, 10.192, 12.359], [2.572, 3.77, 6.727], [10.41, 1.327, 5.075], [0.996, 0.522, 5.339], [7.711, 7.143, 10.74], [6.651, 8.952, 5.596], [5.802, 1.559, 11.669], [5.789, 6.103, 7.212], [11.683, 5.86, 10.549], [3.944, 3.884, 10.066], [5.403, 9.809, 11.66], [2.663, 6.933, 4.03], [1.219, 1.119, 9.12], [3.063, 11.364, 7.666], [10.679, 7.545, 6.844], [13.251, 9.419, 9.057], [8.037, 10.397, 9.158], [8.723, 0.522, 0.436], [1.836, 6.794, 10.791], [3.244, 7.145, 0.414], [1.045, 4.025, 3.657], [0.922, 11.826, 1.594], [9.819, 6.795, 0.62], [2.856, 7.639, 7.533], [0.25, 5.255, 0.446], [2.479, 11.91, 11.504], [10.912, 10.214, 2.532], [6.341, 2.566, 7.153], [12.162, 6.576, 3.659], [0.862, 1.896, 12.953], [10.631, 3.227, 1.78], [4.63, 1.322, 4.112], [7.694, 12.357, 3.093], [7.239, 12.874, 6.636], [11.835, 12.739, 11.177], [8.647, 4.055, 12.082], [13.056, 9.025, 12.97], [9.298, 4.656, 8.579]]}}, "structure_relaxed_by_dft": {"cubic_cell_side_angstrom": 13.334, "positions_angstrom": {"As": [[6.965, 8.022, 12.672], [8.474, 0.747, 10.087], [3.377, 4.22, 3.514], [7.288, 2.915, 10.565], [3.876, 3.66, 1.138], [10.714, 1.508, 10.753], [5.624, 5.928, 12.599]], "Ge": [[5.922, 12.531, 4.286], [0.297, 6.017, 9.146], [5.173, 9.876, 9.732], [10.755, 9.097, 0.525], [1.876, 0.731, 1.354], [9.236, 12.28, 4.674], [11.803, 5.812, 2.294], [7.331, 3.364, 6.324], [0.636, 1.721, 3.272], [4.403, 7.555, 2.415], [8.014, 10.522, 6.954], [13.219, 7.002, 12.192], [0.737, 0.425, 11.034], [9.844, 2.05, 12.999], [2.485, 9.15, 9.245], [4.727, 3.906, 8.146], [0.043, 7.654, 7.079], [5.024, 10.197, 4.751], [1.633, 3.828, 9.01], [3.031, 1.323, 6.415], [11.677, 1.114, 2.667], [2.839, 9.041, 5.3]], "Sb": [[9.806, 7.521, 4.685], [9.694, 9.05, 10.298], [4.132, 12.55, 9.665], [4.523, 1.089, 1.655], [7.172, 12.93, 12.2], [0.653, 11.702, 7.201], [10.864, 4.703, 6.69], [6.442, 4.488, 1.361], [11.861, 12.422, 0.917]], "Se": [[0.836, 10.339, 5.03], [9.499, 4.873, 4.506], [6.196, 6.258, 3.261], [5.04, 9.821, 2.353], [10.256, 10.551, 6.036], [9.226, 10.364, 12.494], [2.683, 3.929, 6.79], [10.333, 1.02, 4.657], [0.728, 0.923, 5.499], [7.843, 7.256, 10.583], [6.514, 8.882, 6.169], [5.573, 1.666, 11.954], [6.223, 5.448, 7.326], [11.785, 5.818, 10.686], [3.652, 4.054, 10.265], [5.296, 9.715, 12.127], [2.321, 7.475, 3.573], [0.729, 1.576, 8.915], [3.252, 11.527, 7.379], [10.246, 7.23, 7.297], [0.03, 9.562, 8.79], [7.963, 10.805, 9.295], [8.552, 0.472, 0.861], [1.873, 7.026, 10.753], [3.66, 6.749, 0.332], [0.943, 4.044, 3.56], [1.068, 11.867, 1.353], [9.937, 6.979, 0.963], [2.773, 7.605, 7.254], [0.473, 5.846, 0.743], [2.177, 11.853, 11.188], [11.204, 10.438, 2.437], [5.819, 1.862, 7.886], [12.284, 7.563, 4.0], [0.974, 1.996, 12.8], [11.066, 3.033, 1.413], [4.296, 2.038, 4.181], [7.789, 11.317, 3.11], [7.452, 12.811, 6.316], [11.893, 12.738, 10.81], [8.736, 3.981, 12.181], [12.651, 9.277, 12.413], [9.266, 3.196, 7.949]]}}, "run_times": ["a learned potential's quench at 0.5 K/ps in LAMMPS, 4 melts to a run, 4 runs (400 atoms): 6,026 to 7,095 s each on 4 vCPUs (AMD EPYC).", "a learned potential's quench of 6 small cells in LAMMPS (81 atoms): 502 s on 4 vCPUs (AMD EPYC).", "r²SCAN-D3 relaxation, 6 runs (79 to 81 atoms): 149 to 314 s each on 16 vCPUs (AMD EPYC).", "r²SCAN-D3 single point, 6 runs (79 to 81 atoms): 11 to 24 s each on 16 vCPUs (AMD EPYC, Intel Xeon).", "HSE06 single point, 6 runs (79 to 81 atoms): 29 to 52 s each on 16 vCPUs (AMD EPYC, Intel Xeon)."]}